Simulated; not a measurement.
{"reaction": "RuCl4 + SiH4 → Ru(SiH3)Cl3 + HCl", "what": "Silylation in the gas: the SiH3 of SiH4 takes the place of Cl on Ru, and that leaves with its H.", "about": "One reaction of two uncharged molecules in the gas. The first is a precursor for atomic layer or chemical vapour deposition, a fragment of one or the product of its earlier exchanges, and the other a co-reactant, etchant, by-product or radical that it may meet. Such reactions run where doses overlap, and are only analogues of those on a surface. The reaction was listed by rule, so the same pair may react faster in another way, and its molecules may never have been made. Each is taken as a monomer, though some, such as BH3 and many of Al's, dimerise. Formulas show which atoms are joined, and no multiple bonds.", "method": {"program": "PySCF 2.15.1, in Gaussian basis sets with density fitting. Elements beyond Kr have scalar-relativistic core potentials, and lighter ones no relativity.", "search": "The learned potential OrbMol-v2 searched each molecule's shapes, conformers and spins. It sought the path from random guesses with the bonds half made, and by drawing the free molecules together, and followed each saddle down on both sides. Isomers of one complex are taken to interconvert freely.", "structures": "The lowest few forms of each molecule and the lowest path's saddles were relaxed in ωB97X-D3(BJ), in def2-TZVP with def2-SVP on C and H. So were that path's intermediates, and the reactants' complex and the deepest one where the potential binds them by over 34 kJ/mol, in one whole spin. That functional also gave the harmonic vibrations (by finite differences), the dipoles, the Mayer bond orders and the Hirshfeld charges, whose free atoms are spherical, spin-restricted Hartree–Fock ones.", "energies": "Single points on those structures in def2-TZVPD, with no counterpoise correction. ωB97M-V is the main method, and each molecule has the spin that is lowest in it. Open shells are unrestricted, and so is a singlet saddle, pair's complex or molecule with a partly filled d shell, where ωB97X-D3(BJ) finds that lower. Those states were tested for stability only in that functional, from which the others start. The d⁰ molecules of Cr, Ru and Os were tested too, unless a doubt says otherwise, but are taken as open shells only where all four functionals prefer that by 8 kJ/mol or more, since exact exchange favours it. Other singlet molecules are restricted and untested. r²SCAN has no exact exchange, and usually puts barriers too low. Spin–orbit coupling is left out, but for the levels of free O, OH and halogen atoms, which are from separate first-order PBE0 runs in our DFT code.", "CCSD(T)": "On restricted Hartree–Fock orbitals with a frozen core, in def2-TZVPP, plus MP2's change on going to def2-QZVPP. It isn't extrapolated to a complete basis. Transition metals' outer s and p shells, and the d shells of Ga to Br and In to I, are correlated in these valence bases with no counterpoise correction, which overbinds their saddles and complexes (by up to 26 kJ/mol, or 39%, in a few tests in MP2).", "thermal_terms": "Ideal gases at 1 bar, of rigid rotors with unscaled harmonic vibrations, each in one conformer. The entropy of modes under about 100 cm⁻¹ is damped by Grimme's formula. All the methods share these terms."}, "known_errors": ["Against measurements on small molecules, ωB97M-V missed three of our five marks. Its reaction enthalpies are off by 7 kJ/mol on average (8%) in 27 cases with no transition metal, which passed, and by 20 (24%) in 14 with one, which missed. Its 16 rates of abstraction are off threefold on average, which passed. Its 12 other rates are off twentyfold, and their changes between like cases by 106%, which missed. The worst are its only two of transition metals: Ti(NMe2)4 with NH3 is ten million times too slow, for no known reason, and Fe(CO)4 with H2, which changes spin, 20,000 times too fast. Its 20 activation energies are off by 7 kJ/mol (42%), which missed. In that order CCSD(T), which lacks that Ti case, is off by 6%, 16%, elevenfold, eightfold and 21%. Four more cases have no calculated rate. Nearly all the rates are of silanes and germanes, and none is of Mo, W, Ru, Rh or Ir, nor of an exchange between centres, a silylation, an addition to an oxo or a transfer of O.", "In 47 random cases with a rate, most of them small, a separate search from other random starts gave one over ten times higher in 1 (2%), by 300,000 times, and over ten times lower in 2.", "DFT refines only the potential's lowest saddle for a stage, unless that fails. "], "molecules": {"RuCl4": {"spin": "singlet", "other_spins_over_it_kJ_mol": {"quintet": {"ωB97M-V": 25.2, "PW6B95-D3(BJ)": 20.9, "PBE0-D3(BJ)": 6.1, "r²SCAN-D4": -11.8}, "triplet": {"ωB97M-V": 33.0, "PW6B95-D3(BJ)": 28.4, "PBE0-D3(BJ)": 22.0, "r²SCAN-D4": 18.0}}, "reacting_bonds": ["Ru–Cl 2.16 Å, order 1.10"], "charges_e": ["Ru +0.51"], "dipole_D": 0.01, "symmetry_number": 12}, "SiH4": {"spin": "singlet", "reacting_bonds": ["H–Si 1.48 Å, order 0.96"], "dipole_D": 0.0, "symmetry_number": 12}, "Ru(SiH3)Cl3": {"spin": "triplet", "other_spins_over_it_kJ_mol": {"singlet": {"ωB97M-V": 10.1, "PW6B95-D3(BJ)": 7.3, "PBE0-D3(BJ)": 10.0, "r²SCAN-D4": 7.6}}, "reacting_bonds": ["Ru–Si 2.36 Å, order 0.94"], "charges_e": ["Ru +0.43"], "dipole_D": 1.51, "symmetry_number": 1}, "HCl": {"spin": "singlet", "reacting_bonds": ["H–Cl 1.28 Å, order 0.99"], "dipole_D": 1.26, "symmetry_number": 1}}, "reaction_enthalpy_at_298_K_kJ_mol": {"ωB97M-V": -48.8, "PW6B95-D3(BJ)": -40.7, "PBE0-D3(BJ)": -50.4, "r²SCAN-D4": -33.7, "CCSD(T)": -53.8, "range": "20.1 kJ/mol, 44% of their mean size", "signs": "agree"}, "of_which_zero_point_kJ_mol": -0.1, "reaction_entropy_at_298_K_J_mol_K": 28.9, "ωB97M-V_reaction_free_energy_at_1_bar_kJ_mol": {"100 °C": -59.7, "200 °C": -62.9, "300 °C": -66.3, "400 °C": -69.9}, "paths": [{"whole_spin": "singlet", "tries": 192, "path": "The lowest found, which DFT didn't confirm whole, so it has no rate. A lower one may exist.", "stages": [{"no_saddle_in_DFT": "The potential has one between the reactants' complex and the products' complex. DFT converged one from it, but its descents didn't reach those minima.", "electronic_energy_of_the_potentials_saddle_over_the_free_reactants_kJ_mol": {"ωB97M-V": 83.8, "PW6B95-D3(BJ)": 83.2, "PBE0-D3(BJ)": 72.4, "r²SCAN-D4": 77.5, "range": "11.4 kJ/mol, 14% of their mean size", "signs": "agree"}}]}, {"whole_spin": "triplet", "tries": 216, "path": "The lowest found, which DFT didn't confirm whole, so it has no rate. A lower one may exist.", "stages": [{"no_saddle_in_DFT": "The potential has one between the reactants' complex and the products' complex. DFT converged one from it, but its descents didn't reach those minima.", "electronic_energy_of_the_potentials_saddle_over_the_free_reactants_kJ_mol": {"ωB97M-V": 17.6, "PW6B95-D3(BJ)": 12.2, "PBE0-D3(BJ)": -6.4, "r²SCAN-D4": -13.6, "range": "31.2 kJ/mol, 251% of their mean size", "signs": "differ"}}]}], "doubts": ["Some of these results are doubtful; see the notes after them."], "notes_on_the_results": {"doubts": ["RuCl4 is lower as a quintet in r²SCAN-D4 (12 kJ/mol), but every method's values are for the singlet.", "In ωB97X-D3(BJ) Ru(SiH3)Cl3 has a singlet form at least 37 kJ/mol lower, in which one Si–H bond has parted and a new Cl–Si bond has formed, so it may not last."]}, "run_times": ["search over shapes, conformers and spins, with the learned potential OrbMol-v2, 4 runs (2 to 8 atoms): 10 to 31 s each on 4 vCPUs (AMD EPYC, Intel Xeon).", "ωB97X-D3(BJ) relaxations and vibrations, and single points in four functionals, in PySCF, 2 runs (5 to 8 atoms): 3,400 to 7,761 s each on 16 vCPUs (AMD EPYC).", "ωB97X-D3(BJ) relaxations and vibrations, and single points in four functionals, in PySCF, 2 runs (2 to 5 atoms): 8 to 24 s each on 4 vCPUs (AMD EPYC).", "search for a reaction's path, with the learned potential OrbMol-v2, 4 runs (10 atoms): 199 to 409 s each on 16 vCPUs (AMD EPYC).", "ωB97X-D3(BJ) saddle search and vibrations, and single points in four functionals, in PySCF, 2 runs (10 atoms): 5,426 to 14,653 s each on 8 vCPUs (AMD EPYC).", "CCSD(T) in a triple-zeta basis, and MP2 in that and a quadruple-zeta one, in PySCF (5 atoms): 392 s on 8 vCPUs (AMD EPYC).", "CCSD(T) in a triple-zeta basis, and MP2 in that and a quadruple-zeta one, in PySCF, 2 runs (2 to 5 atoms): 4 to 38 s each on 4 vCPUs (AMD EPYC).", "CCSD(T) in a triple-zeta basis, and MP2 in that and a quadruple-zeta one, in PySCF (8 atoms): 2,174 s on 16 vCPUs (AMD EPYC)."]}